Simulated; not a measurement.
{"material": "Fm-3m Al(100) on Pm-3m Mg₃NF₃(100)", "family": "metals on semiconductors and insulators", "design": {"substrate": "Mg3NF3", "film": "Al", "fit": 1}, "method": "One abrupt interface between two stoichiometric slabs in vacuum, at 0 K, with the film strained to the substrate. Indices are on the axes of each space group's standard setting. Each crystal was relaxed beforehand in r²SCAN+rVV10 in VASP. The learned potential PET-MAD ranked its faces and endings, and with D3 chose the arrangement, and but for magnetic metals and some other magnets set the film's thinning and inner displacements and each slab's far face, which DFT holds as they are. r²SCAN+rVV10 in our DFT code (PAW, 480 eV, dipole correction) relaxed up to 6 Å on each side of the interface, and the same atoms of each slab alone, for up to three pairs of endings. The values are those of the pair with the highest work of separation less the cost of its two cuts, which is the potential's less what the bare slabs gain in DFT. Band edges are those of the unstrained bulk crystals in HSE06, plus any spin–orbit shift from r²SCAN in VASP, lined up by the atoms' potentials in each slab's middle, and followed to the interface along any field there.", "check_against_measurements": {"summary": "The barriers were compared with published measurements on 249 pairs, whatever face was measured and with a pair's two barriers related by its measured gap, and were 0.45 eV off for electrons and 0.53 for holes (root mean square), with the largest misses on wide gaps. Their differences between two substrates under one metal beat predicting none, though for electrons only narrowly without the gaps of over 5 eV, but those between two metals on one substrate didn't: they were 0.44 eV off against 0.38, though 70% of those measured at 0.2 eV or more had the right sign. The works were compared with those of 62 pairs, mostly from liquid drops on ceramics or glass and then raised by 28% (the median by which the solid metals' calculated surface energies exceed their liquids' measured surface tensions), and were 0.76 J/m² too high on average, most of all on nitrides, SiC and diamond, and their differences were worse than predicting none (1.04 against 0.54 J/m²). The dipole is unchecked. Where two metals' barriers were calculated to differ by 0.65 eV or more, the measured difference was typically a third of that, so a ranking of metals is the calculation's, and may not hold in real contacts. The 25 electron barriers that were calculated at 0.6 eV or less, with 1.5 eV or more for holes, were 0.5 eV too low on average. About a fifth of the library was added after this comparison: most of its magnets, ordered alloys and semimetals, every crystal of over 24 atoms, and those with Pr, Nd or a noble gas. Eleven electron barriers with those metals, seven of them Cr's, were then 0.77 eV off, or 0.43 without Cr on BN, which was 2.2 eV too low. Three more were stopped unfinished.", "properties": {"electron barrier": {"bar": "missed, with an error in a change of substrate of 0.63 eV, against a bar of 0.40 and 1.31 for predicting no change", "least_change_taken_as_resolved": "0.65 eV"}, "hole barrier": {"bar": "missed, with an error in a change of substrate of 0.80 eV, against a bar of 0.40 and 1.71 for predicting no change", "least_change_taken_as_resolved": "0.8 eV"}}, "failed": {"a barrier's change between two metals on one substrate": "an error of 0.44 eV, against a bar of 0.40 and 0.38 for predicting no change", "work of separation": "an error in a change of 1.04 J/m², against a bar of 0.45 and 0.54 for predicting no change"}}, "warnings": ["Nothing tests how far the two crystals would react in time, or whether this interface could be grown. Other faces, endings or oxygen contents can give very different values."], "caution": "Some of these results are doubtful; see the notes after them.", "substrate": {"formula": "Mg3NF3", "space_group": "Pm-3m", "lattice_lengths_A": [4.181, 4.181, 4.181], "face": "(100)", "cells_in_the_ending": 1, "outer_planes_before_relaxing": "Mg₂NF, MgF₂ at 2.1 Å", "on_the_relaxed_bare_face": "each element's outermost atom lies at a depth of 0.0 Å for F, 0.2 Å for Mg and 0.2 Å for N", "hse06_gap_eV": 5.48, "r2scan_rvv10_gap_without_spin_orbit_coupling_eV": 4.52, "spin_orbit_coupling_included": false, "bare_ionisation_energy_eV": 6.05, "bare_electron_affinity_eV": 0.56}, "film": {"formula": "Al", "space_group": "Fm-3m", "lattice_lengths_A": [3.978, 3.978, 3.978], "face": "(100)", "cells_in_the_ending": 1, "outer_planes_before_relaxing": "Al, Al at 2.0 Å", "note": "The lattice lengths are the unstrained crystal's, and the bare levels the strained film's.", "bare_work_function_eV": 4.35}, "fit": "9 cells of Al(100) on 4 of Mg₃NF₃(100), with [01-1] along [010], in 69.9 Å² and 194 atoms; the film is strained by −0.9% and −0.9% in the plane and +1.2% along its normal", "values": {"electron_barrier_eV": 1.92, "hole_barrier_eV": 3.56, "work_of_separation_J_per_m2": 0.91, "shortest_distance_across_A": 1.97, "interface_dipole_eV": 1.87}, "standard_errors": {}, "definitions": {"electron_barrier_eV": "The substrate's conduction edge less the Fermi level.", "hole_barrier_eV": "The Fermi level less the substrate's valence edge.", "work_of_separation_J_per_m2": "The energy to part the interface into two relaxed slabs, with the film still strained.", "shortest_distance_across_A": "The shortest distance between an atom of the substrate and one of the film.", "interface_dipole_eV": "How far joining raises the film's levels against the substrate's, from where a common vacuum level puts them."}, "search": ["the learned potential PET-MAD, with D3's dispersion, relaxed 32 placings of 2 pairs of endings, and has a work of separation of 0.88 J/m² for this one", "Mg₃NF₃ ends, before relaxing and in one cell of its face, in Mg₂NF, MgF₂ at 2.1 Å"], "other_endings": ["in the same DFT with Mg₃NF₃ ending in MgF₂, Mg₂NF at 2.1 Å, which ranks 0.56 J/m² behind: electron barrier 4.20 eV, hole barrier 1.28 eV, dipole +0.31 eV and work of separation 0.35 J/m², with a bare ionisation energy of 5.31 eV for Mg₃NF₃ and Al–F nearest across (its joined cell's furthest atom, of Al, moved 0.21 Å)"], "bonding": "shortest distance across 1.97 Å (Al–N, the film's atom first); contacts within 1.17 times their covalent radii and 0.7 Å of both atoms' shortest: Al–N 4.3 per nm² at 1.97 Å", "structure": {"cell_A": [[8.362, 0.0, 0.0], [0.0, 8.362, 0.0], [0.0, 0.0, 46.08]], "symbols": "Mg F F Mg Mg N F Mg F F Mg Mg N F Mg F F Mg Mg N F Mg F F Mg Mg N F Mg F F Mg Mg N F Mg F F Mg Mg N F Mg F F Mg Mg N F Mg F F Mg Mg N F Mg F F Mg Mg N F Mg F F Mg Mg N F Mg F F Mg Mg N F Mg F F Mg Mg N F Mg F F Mg Mg N F Mg F F Mg Mg N F Mg F F Mg Mg N F Mg F F Mg Mg N F Mg F F Mg Mg N F Mg F F Mg Mg N F Mg F F Mg Mg N F Mg F F Mg Mg N F Al Al Al Al Al Al Al Al Al Al Al Al Al Al Al Al Al Al Al Al Al Al Al Al Al Al Al Al Al Al Al Al Al Al Al Al Al Al Al Al Al Al Al Al Al Al Al Al Al Al Al Al Al Al", "substrate_atoms": 140, "positions_from_the_learned_potential_A": [[2.09, 2.09, 7.12], [2.08, 8.36, 7.05], [8.36, 2.09, 7.05], [8.36, 2.09, 9.14], [2.09, 8.36, 9.14], [2.09, 2.09, 9.17], [8.36, 8.36, 9.18], [2.09, 2.09, 11.26], [2.09, 8.36, 11.26], [8.36, 2.09, 11.26], [0.0, 2.09, 13.36], [2.09, 0.0, 13.36], [2.09, 2.09, 13.36], [0.0, 0.0, 13.36], [2.09, 2.09, 15.45], [2.09, 0.0, 15.45], [0.0, 2.09, 15.45], [0.0, 2.09, 17.54], [2.09, 0.0, 17.54], [2.09, 2.09, 17.54], [0.0, 0.0, 17.54], [2.09, 2.09, 19.63], [2.09, 0.0, 19.63], [0.0, 2.09, 19.63], [0.0, 2.09, 21.73], [2.09, 0.0, 21.69], [2.09, 2.08, 21.73], [0.0, 8.36, 21.74], [2.1, 2.04, 23.81], [2.11, 0.0, 23.93], [0.06, 2.07, 23.83], [8.3, 2.11, 25.93], [2.09, 0.02, 26.1], [2.08, 2.15, 26.07], [0.05, 0.0, 25.81], [2.09, 6.27, 7.12], [2.08, 4.18, 7.05], [8.36, 6.27, 7.05], [8.36, 6.27, 9.14], [2.09, 4.18, 9.14], [2.09, 6.27, 9.17], [8.36, 4.18, 9.18], [2.09, 6.27, 11.26], [2.09, 4.18, 11.26], [8.36, 6.27, 11.26], [0.0, 6.27, 13.36], [2.09, 4.18, 13.36], [2.09, 6.27, 13.36], [0.0, 4.18, 13.36], [2.09, 6.27, 15.45], [2.09, 4.18, 15.45], [0.0, 6.27, 15.45], [0.0, 6.27, 17.54], [2.09, 4.18, 17.54], [2.09, 6.27, 17.54], [0.0, 4.18, 17.54], [2.09, 6.27, 19.63], [2.09, 4.18, 19.63], [0.0, 6.27, 19.63], [0.0, 6.28, 21.72], [2.09, 4.18, 21.72], [2.1, 6.28, 21.74], [0.01, 4.19, 21.76], [2.15, 6.33, 23.8], [2.13, 4.19, 23.82], [0.01, 6.31, 23.82], [0.01, 6.28, 25.79], [2.1, 4.19, 25.78], [2.06, 6.24, 26.04], [0.02, 4.2, 25.63], [6.27, 2.09, 7.12], [6.27, 8.36, 7.05], [4.18, 2.09, 7.05], [4.18, 2.09, 9.14], [6.27, 8.36, 9.14], [6.27, 2.09, 9.17], [4.18, 8.36, 9.18], [6.27, 2.09, 11.26], [6.27, 8.36, 11.26], [4.18, 2.09, 11.26], [4.18, 2.09, 13.36], [6.27, 0.0, 13.36], [6.27, 2.09, 13.36], [4.18, 0.0, 13.36], [6.27, 2.09, 15.45], [6.27, 0.0, 15.45], [4.18, 2.09, 15.45], [4.18, 2.09, 17.54], [6.27, 0.0, 17.54], [6.27, 2.09, 17.54], [4.18, 0.0, 17.54], [6.27, 2.09, 19.63], [6.27, 0.0, 19.63], [4.18, 2.09, 19.63], [4.18, 2.09, 21.72], [6.27, 8.36, 21.72], [6.27, 2.09, 21.74], [4.18, 0.0, 21.74], [6.24, 2.07, 23.8], [6.26, 8.31, 23.86], [4.13, 2.08, 23.86], [4.24, 2.11, 26.03], [6.29, 0.06, 26.03], [6.27, 2.09, 25.83], [4.15, 8.33, 25.9], [6.27, 6.27, 7.12], [6.27, 4.18, 7.05], [4.18, 6.27, 7.05], [4.18, 6.27, 9.14], [6.27, 4.18, 9.14], [6.27, 6.27, 9.17], [4.18, 4.18, 9.18], [6.27, 6.27, 11.26], [6.27, 4.18, 11.26], [4.18, 6.27, 11.26], [4.18, 6.27, 13.36], [6.27, 4.18, 13.36], [6.27, 6.27, 13.36], [4.18, 4.18, 13.36], [6.27, 6.27, 15.45], [6.27, 4.18, 15.45], [4.18, 6.27, 15.45], [4.18, 6.27, 17.54], [6.27, 4.18, 17.54], [6.27, 6.27, 17.54], [4.18, 4.18, 17.54], [6.27, 6.27, 19.63], [6.27, 4.18, 19.63], [4.18, 6.27, 19.63], [4.19, 6.27, 21.69], [6.27, 4.18, 21.73], [6.27, 6.27, 21.73], [4.18, 4.19, 21.74], [6.23, 6.28, 23.81], [6.25, 4.24, 23.83], [4.18, 6.29, 23.93], [4.2, 6.26, 26.1], [6.29, 4.12, 25.93], [6.33, 6.26, 26.06], [4.18, 4.22, 25.81], [5.93, 4.45, 39.03], [4.53, 5.85, 36.99], [5.93, 4.46, 34.96], [4.55, 5.83, 32.94], [5.99, 4.47, 30.83], [4.28, 5.81, 29.06], [0.35, 4.45, 39.03], [7.32, 5.85, 36.99], [0.35, 4.46, 34.96], [7.32, 5.83, 32.92], [0.41, 4.52, 30.85], [6.65, 6.17, 28.0], [3.14, 4.45, 39.03], [1.74, 5.85, 36.99], [3.14, 4.46, 34.96], [1.74, 5.85, 32.96], [3.12, 4.4, 30.96], [1.83, 6.0, 28.0], [5.93, 1.67, 39.03], [4.53, 3.06, 36.99], [5.93, 1.67, 34.96], [4.54, 3.07, 32.92], [5.95, 1.7, 30.9], [4.53, 3.03, 28.97], [0.35, 1.67, 39.03], [7.32, 3.06, 36.99], [0.35, 1.67, 34.96], [7.33, 3.08, 32.92], [0.36, 1.75, 30.84], [7.54, 3.3, 28.8], [3.14, 1.67, 39.03], [1.74, 3.06, 36.99], [3.14, 1.67, 34.96], [1.72, 3.06, 32.93], [3.1, 1.67, 30.91], [1.98, 2.47, 28.01], [5.93, 7.24, 39.03], [4.53, 0.27, 36.99], [5.93, 7.24, 34.96], [4.54, 0.28, 32.9], [5.93, 7.2, 30.89], [4.53, 0.26, 28.99], [0.35, 7.24, 39.03], [7.32, 0.27, 36.99], [0.35, 7.24, 34.96], [7.32, 0.29, 32.91], [0.3, 7.22, 30.94], [7.3, 0.31, 28.97], [3.14, 7.24, 39.03], [1.74, 0.27, 36.99], [3.14, 7.24, 34.96], [1.72, 0.29, 32.95], [3.12, 7.22, 31.02], [1.73, 0.07, 29.08]], "relaxed_positions_A": [[2.09, 2.09, 7.12], [2.08, 8.36, 7.05], [8.36, 2.09, 7.05], [8.36, 2.09, 9.14], [2.09, 8.36, 9.14], [2.09, 2.09, 9.17], [8.36, 8.36, 9.18], [2.09, 2.09, 11.26], [2.09, 8.36, 11.26], [8.36, 2.09, 11.26], [0.0, 2.09, 13.36], [2.09, 0.0, 13.36], [2.09, 2.09, 13.36], [0.0, 0.0, 13.36], [2.09, 2.09, 15.45], [2.09, 0.0, 15.45], [0.0, 2.09, 15.45], [0.0, 2.09, 17.54], [2.09, 0.0, 17.54], [2.09, 2.09, 17.54], [0.0, 0.0, 17.54], [2.09, 2.09, 19.63], [2.09, 0.0, 19.63], [0.0, 2.09, 19.63], [0.0, 2.09, 21.74], [2.09, 0.01, 21.72], [2.09, 2.09, 21.73], [0.01, 8.36, 21.72], [2.11, 2.07, 23.83], [2.11, 0.01, 23.87], [0.04, 2.06, 23.82], [8.3, 2.11, 25.93], [2.09, 0.03, 26.04], [2.09, 2.13, 25.99], [0.03, -0.0, 25.81], [2.09, 6.27, 7.12], [2.08, 4.18, 7.05], [8.36, 6.27, 7.05], [8.36, 6.27, 9.14], [2.09, 4.18, 9.14], [2.09, 6.27, 9.17], [8.36, 4.18, 9.18], [2.09, 6.27, 11.26], [2.09, 4.18, 11.26], [8.36, 6.27, 11.26], [0.0, 6.27, 13.36], [2.09, 4.18, 13.36], [2.09, 6.27, 13.36], [0.0, 4.18, 13.36], [2.09, 6.27, 15.45], [2.09, 4.18, 15.45], [0.0, 6.27, 15.45], [0.0, 6.27, 17.54], [2.09, 4.18, 17.54], [2.09, 6.27, 17.54], [0.0, 4.18, 17.54], [2.09, 6.27, 19.63], [2.09, 4.18, 19.63], [0.0, 6.27, 19.63], [0.0, 6.28, 21.73], [2.09, 4.18, 21.73], [2.1, 6.28, 21.73], [0.01, 4.19, 21.74], [2.13, 6.32, 23.82], [2.13, 4.2, 23.82], [0.02, 6.32, 23.83], [0.01, 6.27, 25.86], [2.09, 4.2, 25.84], [2.1, 6.29, 25.98], [0.02, 4.21, 25.55], [6.27, 2.09, 7.12], [6.27, 8.36, 7.05], [4.18, 2.09, 7.05], [4.18, 2.09, 9.14], [6.27, 8.36, 9.14], [6.27, 2.09, 9.17], [4.18, 8.36, 9.18], [6.27, 2.09, 11.26], [6.27, 8.36, 11.26], [4.18, 2.09, 11.26], [4.18, 2.09, 13.36], [6.27, 0.0, 13.36], [6.27, 2.09, 13.36], [4.18, 0.0, 13.36], [6.27, 2.09, 15.45], [6.27, 0.0, 15.45], [4.18, 2.09, 15.45], [4.18, 2.09, 17.54], [6.27, 0.0, 17.54], [6.27, 2.09, 17.54], [4.18, 0.0, 17.54], [6.27, 2.09, 19.63], [6.27, 0.0, 19.63], [4.18, 2.09, 19.63], [4.18, 2.1, 21.73], [6.28, 8.36, 21.73], [6.27, 2.09, 21.73], [4.18, -0.0, 21.72], [6.24, 2.06, 23.82], [6.27, 8.33, 23.82], [4.14, 2.09, 23.82], [4.24, 2.11, 26.06], [6.28, 0.06, 26.07], [6.27, 2.09, 25.85], [4.17, 8.36, 25.83], [6.27, 6.27, 7.12], [6.27, 4.18, 7.05], [4.18, 6.27, 7.05], [4.18, 6.27, 9.14], [6.27, 4.18, 9.14], [6.27, 6.27, 9.17], [4.18, 4.18, 9.18], [6.27, 6.27, 11.26], [6.27, 4.18, 11.26], [4.18, 6.27, 11.26], [4.18, 6.27, 13.36], [6.27, 4.18, 13.36], [6.27, 6.27, 13.36], [4.18, 4.18, 13.36], [6.27, 6.27, 15.45], [6.27, 4.18, 15.45], [4.18, 6.27, 15.45], [4.18, 6.27, 17.54], [6.27, 4.18, 17.54], [6.27, 6.27, 17.54], [4.18, 4.18, 17.54], [6.27, 6.27, 19.63], [6.27, 4.18, 19.63], [4.18, 6.27, 19.63], [4.19, 6.27, 21.72], [6.27, 4.18, 21.74], [6.27, 6.27, 21.73], [4.18, 4.19, 21.72], [6.25, 6.29, 23.83], [6.24, 4.23, 23.81], [4.19, 6.29, 23.87], [4.21, 6.28, 26.02], [6.29, 4.12, 25.93], [6.3, 6.27, 25.99], [4.17, 4.21, 25.79], [5.6, 4.08, 38.98], [4.2, 5.47, 36.94], [5.6, 4.08, 34.91], [4.2, 5.46, 32.92], [5.65, 4.04, 30.99], [4.25, 5.37, 29.09], [0.02, 4.08, 38.98], [6.99, 5.47, 36.94], [0.02, 4.08, 34.91], [6.99, 5.48, 32.94], [0.0, 4.05, 31.08], [6.49, 6.13, 27.94], [2.81, 4.08, 38.98], [1.41, 5.47, 36.94], [2.81, 4.08, 34.91], [1.42, 5.48, 32.92], [2.74, 4.07, 30.95], [2.01, 6.16, 27.94], [5.6, 1.29, 38.98], [4.2, 2.68, 36.94], [5.6, 1.29, 34.91], [4.19, 2.71, 32.95], [5.6, 1.3, 31.01], [4.29, 2.63, 29.12], [0.02, 1.29, 38.98], [6.99, 2.68, 36.94], [0.02, 1.29, 34.91], [6.98, 2.68, 32.97], [-0.01, 1.34, 31.03], [8.5, 4.35, 28.55], [2.81, 1.29, 38.98], [1.41, 2.68, 36.94], [2.81, 1.29, 34.91], [1.42, 2.69, 32.95], [2.78, 1.32, 30.98], [1.94, 2.35, 27.95], [5.6, 6.86, 38.98], [4.2, -0.1, 36.94], [5.6, 6.87, 34.91], [4.2, -0.11, 32.89], [5.63, 6.84, 30.94], [4.15, -0.17, 28.98], [0.02, 6.86, 38.98], [6.99, -0.1, 36.94], [0.02, 6.87, 34.91], [7.01, -0.12, 32.95], [0.02, 6.79, 30.9], [6.95, 0.06, 29.12], [2.81, 6.86, 38.98], [1.41, -0.1, 36.94], [2.81, 6.87, 34.91], [1.4, -0.11, 32.93], [2.79, 6.85, 30.94], [1.33, 0.05, 29.1]], "largest_force_eV_per_A": 0.048}, "notes_on_the_results": {"known_limit": "Against measurements of liquid metals on crystals with a gap, this method's works of separation did worse than predicting no change. They are those of ideal, clean faces, and can be many times the measured ones, above all on diamond, SiC and nitrides. ", "warnings": ["The joined cell has rearranged, moving an atom of Al in Al by 2.3 Å, and another search could end elsewhere."]}, "run_times": ["structure search with the learned potential PET-MAD and D3 (194 atoms): 338 s on 16 vCPUs (AMD EPYC).", "r²SCAN+rVV10 potentials and edges of a bulk crystal in our DFT code (7 atoms): 17 s on 16 vCPUs (Intel Xeon).", "HSE06 band edges of a bulk crystal in our DFT code (7 atoms): 4 s on 16 vCPUs (Intel Xeon).", "r²SCAN+rVV10 relaxation of a slab in our DFT code, 6 runs (54 to 194 atoms): 33 to 1,299 s each on 16 vCPUs (AMD EPYC, Intel Xeon).", "r²SCAN+rVV10 single point of a slab in our DFT code, 5 runs (54 to 194 atoms): 15 to 432 s each on 16 vCPUs (AMD EPYC, Intel Xeon)."]}